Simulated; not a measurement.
{"what": "One Ar atom of 25 eV hits β-Si₃N₄(0001) with 6.0 NH₂ and 6.0 NH per nm², after 4.0 exchanges per nm² of NH₂ for Cl, along the normal, as an ion from a plasma would", "aimed_at": "point 1 of an evenly scattered sequence", "series": "Other records change one of the energy, the projectile, the angle, the aim and the surface.", "method": "Born–Oppenheimer dynamics on r²SCAN forces from plane-wave PAW DFT in VASP, at a cutoff of 400 eV, with the PAW files Si_GW, N_GW_new, H_GW, Cl_h and Ar_GW, the Γ point, Gaussian smearing of 0.08 eV and no dipole correction. Our script moved the atoms by velocity Verlet, with a varying time step. The slab was relaxed in r²SCAN, to forces of 0.04 eV/Å, and starts at rest, with no thermal or zero-point motion. The Ar arrives as a neutral atom with 25 eV far from the surface, and stands for an ion that has been neutralised on its way in. The atoms at the slab's back are on weak springs, with friction and a mass of at least 16 daltons, so that they take up the shock as a deep solid would. Atoms over 4.9 Å to the side of the first contact have a weaker friction, which takes up what would have spread sideways, unless the projectile has touched them or they're off their sites. Spin-polarised states are tried as atoms come loose. They're also tried every 70 steps while a bond is broken. If a trial's state is lower, and the atom or group that gains the moment is loose, that gets the difference back as motion, having been pulled back by too high a state. Otherwise the difference is lost. Whatever comes clear of the slab is taken out of the cell, and its energy is corrected for the rest of its way by calculating it and the slab apart. The run ends 60 fs after the last atom had 1 eV or was on its way out, or at a limit of time or steps. It goes on for up to 510 fs after the hardest collision while a halogen, or a projectile heavier than He, is driven in and most of the energy is potential, since it may then rebound. If a bond has changed, an atom other than H is over 2 Å from its place, or the slab has gained or lost an atom, it's then relaxed with its back held, which is a sudden quench. Any fall to another spin state that VASP made by itself, between trials, counts in the total's error.", "surface": "The slab was cut from the bulk crystal, with five atomic planes. Its lowest layers are held at the bulk's places, and their cut bonds are capped with H. Its top was annealed with the learned potential PET-MAD-S 1.6, and r²SCAN+rVV10 then chose among several forms. The crystal's own narrow channels run straight through the slab, to its held back. The modified layer is the lowest of 7,481 structures that a search on learned potentials tried, of which r²SCAN+rVV10 in our DFT code relaxed and ranked the best. It needn't be the form that a plasma leaves. The cell is Si₄₅Cl₆N₆₃H₃₃, over 150 Å², and 9.3 Å thick. Here only 60 atoms count as its back, and the rest are free. Before the impact, as judged by distance, 6 of the cell's 6 Cl atoms are already bonded to the host (as 6 SiCl).", "known_errors": "This is one trajectory, and no yield or mean. The first collision changes smoothly with the aim and the energy, but what leaves and what damage stays can change wholly with a shift of a few tenths of an Å, as a real surface's vibrations would bring. The surface is undamaged, where one under a plasma is soon disordered. The electrons stay in their ground state, so an ion's neutralisation energy and any heating of the electrons are left out. Along the part of its path that lies no more than 1 Å outside the slab, Lindhard and Scharff's formula puts the projectile's loss to them at 1.5 eV (6% of its energy), which is only a rough guide for so slow an atom, and ignores the slab's gap, which should lessen it. The usual cells' sizes and frictions were tested with the learned potential NEP89 and a ZBL repulsion, on 780 impacts of Ar at 25 to 75 eV on 13 surfaces, against cells of about 800 to 1,500 atoms, which for the amorphous ones were wider but no deeper. The projectile's fate was the same in 97%, and the energy that it kept differed by a mean 0.4% of the impact's. Where either cell lost an atom off its top, both lost as many in about 70%. The counts of broken bonds differed by 28% of their mean. This sort of impact hasn't been checked against measurements.", "depths": "Depths count down from the host's top, which is the highest atom of its own elements in the slab at rest, outside any loose molecule, and are negative above that. Bonds are judged by distance.", "first_atoms_near_the_line_of_flight_in_r²SCAN": [{"atom": "Cl", "depth_Å": -0.35, "off_the_line_by_Å": 1.45, "bonded_to": "1 Si", "its_shortest_bond_Å": 2.09, "Bader_charge_e": -0.78}, {"atom": "H", "depth_Å": 0.78, "off_the_line_by_Å": 1.65, "bonded_to": "1 N", "its_shortest_bond_Å": 1.02, "Bader_charge_e": 0.48}, {"atom": "Si", "depth_Å": 1.46, "off_the_line_by_Å": 0.87, "bonded_to": "1 Cl and 3 N", "its_shortest_bond_Å": 1.69, "Bader_charge_e": 3.04}, {"atom": "N", "depth_Å": 1.5, "off_the_line_by_Å": 0.98, "bonded_to": "2 Si and 1 H", "its_shortest_bond_Å": 1.02, "Bader_charge_e": -2.01}], "outcome_in_r²SCAN": "The Ar is reflected, and keeps 2.12 eV (8.5% of its energy). Nothing else leaves within 495 fs. No bond is left broken or new.", "the_trajectory_in_r²SCAN": {"fs": 495, "steps": 340, "the_projectile's_greatest_depth_Å": 0.31, "its_closest_approaches_Å": {"Cl": 1.95, "H": 1.8, "N": 1.84, "Si": 2.26}, "falls_to_a_lower_electronic_state": ["0.02 eV at 248 fs, of which 0.02 went back into motion"], "what_came_clear": [{"what": "Ar", "through": "the top", "clear_after_fs": 275, "kinetic_energy_far_away_eV": 2.12, "degrees_from_the_normal": 17, "turned_by_degrees": 163, "cost_of_the_rest_of_its_way_when_taken_out_eV": 0.02}], "greatest_kinetic_energy_of_one_of_the_slab's_atoms_eV": {"Si": {"in_the_trajectory": 2.29, "from_a_head-on_collision_of_two_free_atoms": 24.24}, "N": {"in_the_trajectory": 4.09, "from_a_head-on_collision_of_two_free_atoms": 19.22}, "H": {"in_the_trajectory": 0.79, "from_a_head-on_collision_of_two_free_atoms": 2.4}, "Cl": {"in_the_trajectory": 6.13, "from_a_head-on_collision_of_two_free_atoms": 24.91}}, "where_the_energy_is_at_the_end_eV": {"the_motion_of_all_that_left": 2.12, "the_motion_of_all_that_stayed": 3.26, "potential_energy": 3.67, "taken_up_by_friction": 15.97, "lost_by_the_total's_error": -0.03}, "some_steps": {"columns": ["fs", "the projectile's depth, Å", "its kinetic energy, eV", "its nearest atom, Å", "the slab's kinetic energy, eV", "the potential energy, eV"], "rows": [[1.2, -3.73, 25.01, "Cl 3.67", 0.0, -0.01], [7.1, -3.08, 24.92, "Cl 3.09", 0.0, 0.08], [13.0, -2.43, 24.19, "Cl 2.54", 0.01, 0.78], [19.0, -1.8, 21.23, "Cl 2.11", 0.26, 3.47], [26.7, -1.09, 16.15, "Cl 1.99", 3.11, 5.69], [33.9, -0.54, 13.76, "H 1.90", 6.2, 4.94], [41.4, -0.1, 7.23, "H 1.84", 8.37, 9.28], [44.1, 0.0, 5.24, "N 1.87", 9.16, 10.48], [96.0, 0.31, 2.1, "H 2.30", 6.01, 14.94], [159.1, -0.44, 1.49, "H 2.13", 7.11, 10.79], [202.6, -1.56, 1.82, "H 2.49", 5.71, 9.89], [262.6, -3.35, 2.14, "H 3.24", 4.9, 8.01], [303.1, null, null, null, 3.94, 7.37], [465.0, null, null, null, 3.53, 4.05]]}}, "the_hardest_collision": {"about": "The step with the greatest force on the projectile, before anything had left. Its potential energy counts from the slab at rest and the projectile far away, and is a single point in each method on r²SCAN's structures.", "fs": 41.4, "depth_Å": -0.1, "nearest_atom": "H", "distance_Å": 1.84, "r²SCAN_force_eV_per_Å": 17.2, "the_projectile's_kinetic_energy_eV": 7.23, "potential_energy_eV": {"r²SCAN": 9.29, "r²SCAN+rVV10": 9.08, "PBEsol": 8.56, "RPBE": 9.93}, "the_methods'_spread": "1.37 eV, which is 5% of the impact's energy"}, "starting_structure": {"about": "36 atoms at and beneath the first contact, relaxed in r²SCAN. All places are in Cartesian Å, with x and y from the aim, and z from the host's top. The line of flight crosses x = y = 0 at z = 2.80.", "cell": [[-6.579, 11.395, 0.0], [-6.579, -11.395, 0.0], [0.0, 0.0, 23.3]], "r²SCAN_gap_on_these_k-points_eV": 4.72, "atoms": ["H 2.43 -1.40 0.81", "H 0.81 3.60 0.81", "Cl -3.52 2.67 0.36", "Cl 0.73 -4.67 0.36", "Cl -1.18 -0.85 0.35", "H 0.37 2.09 0.25", "H 3.96 -1.02 0.25", "N 0.77 2.98 0.00", "N 2.99 -1.12 0.00", "H -3.37 -0.28 -0.67", "H -1.90 -3.32 -0.67", "H -1.93 4.22 -0.67", "H 1.56 0.52 -0.78", "H 2.91 3.40 -0.78", "H 4.72 0.79 -0.78", "N 0.89 -2.21 -1.35", "Si 2.60 -1.98 -1.43", "Si 0.22 3.75 -1.43", "Si -0.15 -0.86 -1.46", "Si 0.23 -3.78 -1.46", "Si -4.04 1.79 -1.46", "N 0.83 0.52 -1.50", "N -3.34 0.26 -1.53", "N -1.45 -3.62 -1.53", "N -1.47 3.96 -1.54", "N -3.51 -2.23 -2.79", "N 3.06 1.57 -2.80", "N -1.11 -0.81 -2.89", "Si -2.83 -0.64 -2.89", "Si 1.35 1.38 -2.90", "Si 4.09 0.18 -2.90", "N 0.65 2.95 -2.91", "N 3.08 -1.21 -2.91", "N 0.87 -2.22 -4.34", "Si -0.16 -0.84 -4.35", "N 0.85 0.56 -4.35"]}, "run_times": ["r²SCAN relaxation in VASP (147 atoms): 923 s on 32 vCPUs (AMD EPYC).", "single points of a free atom or molecule in VASP, in several spin states (r²SCAN) (1 atoms): 32 s on 16 vCPUs (AMD EPYC).", "a leg of a r²SCAN trajectory in VASP, 3 runs (148 atoms): 388 to 7,284 s each on 32 vCPUs (AMD EPYC, Intel Xeon).", "single points in VASP (r²SCAN, r²SCAN+rVV10, PBEsol, RPBE), 2 runs (147 to 148 atoms): 224 to 276 s each on 32 vCPUs (AMD EPYC).", "single points of a free atom or molecule in VASP, in several spin states (r²SCAN, r²SCAN+rVV10, PBEsol, RPBE) (1 atoms): 54 s on 16 vCPUs (AMD EPYC).", "r²SCAN single point in VASP, with Bader's charges by critic2 (147 atoms): 167 s on 32 vCPUs (AMD EPYC)."]}